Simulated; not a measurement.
{"title": "The binding of O–S pairs in CuAl₂", "host": {"structure": "the θ phase", "space_group": "I4/mcm (140)", "sites_in_the_supercell": 96, "its_shortest_side_Å": 12.0}, "method": "Plane-wave PAW DFT in VASP 6.6.1, at 0 K and with no zero-point energy, in one periodic supercell of the ideal crystal. The learned potential PET-MAD proposed starts, and r²SCAN relaxed them. PBEsol and RPBE are single points on those structures, scaled to each one's own volume, and might themselves prefer others. All three share r²SCAN's corrections for a denser k-mesh and for elastic images. Relaxations were at a fixed lattice, at 420 eV on a 2×2×2 shifted mesh. The pairs' began shaken, and any symmetry that they nearly ended with was then made exact. The guests' values are from final single points at 500 eV, on a 4×4×4 shifted mesh, with Gaussian smearing of 0.2 eV extrapolated to none. The denser mesh is 6×6×6 shifted, with r²SCAN's density held, so VASP warns of its stress and forces, which aren't used. The ratios of the host's axes are r²SCAN's in our DFT code, another code. The potential relaxed 35 placings of the pair, and r²SCAN 3 of those: the nearest few, and the potential's lowest. So a lower form, or a bound one further apart, can have been missed. Sites are compared without the correction for images, in the limit where the host is rich in Al, and another composition can favour another site. No run with a guest had spin.", "definitions": "A binding energy is the total energy of the two lone guests' cells, less that of the pair's cell and the perfect one, so it's positive where they attract. It's corrected for each cell's elastic energy with its periodic images, by point dipoles in an anisotropic continuum, from r²SCAN's stresses and stiffness in all three methods. Each guest is on the site that r²SCAN found lowest for it alone, of those listed as tried, and may shift in a pair. Only the lowest place of each sort is given, and another, such as a second kind of void, can lie within 0.03 eV. The host lacks only the atoms that the guests replace. No further vacancy, antisite or third guest takes part, and nothing precipitates, though any of those may lie far lower. Spins are collinear, with no spin–orbit coupling. A relaxation volume is that by which the free crystal would swell, and a moment is that in the atom's own sphere. A guest's neighbours are the host's atoms up to 0.35 Å beyond its nearest. A lone guest's offset of under 0.1 Å from its site may only be left from a shaken start.", "lab_check": "Pairs in compounds haven't been checked against measurements.", "known_errors": "The cell's size is probably the largest error. Going from 108 to 256 atoms moved r²SCAN's binding energy of the closest pair by 0.004 eV (2%) for Al–Al in Cu and 0.005 (10%) for Cu–Cu in Al, but by 0.08 (48%) for Ti–O in Al, whose greatest fell by 0.06 (60%). So one of under about 0.1 eV may be the cell's, even where the methods agree. Relaxing at the coarser settings can leave 0.02 eV, which is 20% of a weak binding of 0.1 eV. In five cases, denser meshes moved r²SCAN's by up to 0.024 eV (at most 14% of a case's largest), and the other two methods', with the shared correction, by up to 0.04 (at most 42%). In two, a higher cutoff with harder datasets moved them by up to 0.008 eV (5%). Those tests moved a lone guest's relaxation volume by up to 1.3 Å³ (20%). A harder search with the same potential, from another seed, found no lower pair in 6 of 6 cases. All these tests were in Al or Cu, but for one of the self-consistent mesh in Mo. Halving the smearing moves a binding energy by 0.005 eV on average (5% of a weak one), and by up to 0.025. No second code has repeated these values.", "host's_volume_per_atom_Å³": {"r²SCAN": 14.35, "PBEsol": 14.46, "RPBE": 15.27}, "lone_guests_in_r²SCAN": {"O": {"site": "between the sites", "other_sites_tried_eV_above_it": {"off-centre in a vacancy of Al": 1.06, "between the sites, 2.9 Å from a vacancy of Cu": 0.55}, "neighbours_Å": "4 Al at 1.92", "Bader_charge": -1.82, "relaxation_volume_Å³": 5.4, "principal_elastic_dipoles_eV": [0.9, 5.5, 5.5]}, "S": {"site": "between the sites", "other_sites_tried_eV_above_it": {"off-centre in a vacancy of Al": 0.04, "off-centre in a vacancy of Cu": 0.75}, "neighbours_Å": "4 Al at 2.27", "Bader_charge": -1.8, "relaxation_volume_Å³": 24.3, "principal_elastic_dipoles_eV": [16.1, 16.1, 19.9]}}, "pairs": [{"distance_Å": 2.84, "binding_energy_eV": {"r²SCAN": 0.013, "PBEsol": 0.082, "RPBE": 0.099}, "of_which_the_corrections_eV": {"for_images": 0.036, "to_the_densest_mesh": 0.055}, "r²SCAN": {"shared_neighbours": 2, "change_in_relaxation_volume_Å³": -0.7, "host's_largest_move_Å": 0.6, "O": {"neighbours_Å": "2 Al at 1.84, 2 Al at 1.98", "Bader_charge": -1.8}, "S": {"neighbours_Å": "2 Al at 2.25, 2 Al at 2.30", "Bader_charge": -1.78}}}, {"distance_Å": 4.47, "binding_energy_eV": {"r²SCAN": -0.179, "PBEsol": -0.11, "RPBE": -0.123}, "of_which_the_corrections_eV": {"for_images": 0.064, "to_the_densest_mesh": -0.001}, "r²SCAN": {"shared_neighbours": 0, "change_in_relaxation_volume_Å³": 0.2, "host's_largest_move_Å": 0.62, "O": {"neighbours_Å": "1 Al at 1.90, 1 Al at 1.91, 2 Al at 1.92", "Bader_charge": -1.83}, "S": {"neighbours_Å": "2 Al at 2.26, 2 Al at 2.27", "Bader_charge": -1.83}}}, {"distance_Å": 4.91, "binding_energy_eV": {"r²SCAN": -0.057, "PBEsol": -0.024, "RPBE": -0.021}, "of_which_the_corrections_eV": {"for_images": 0.062, "to_the_densest_mesh": 0.02}, "r²SCAN": {"shared_neighbours": 0, "change_in_relaxation_volume_Å³": 0.9, "host's_largest_move_Å": 0.55, "O": {"neighbours_Å": "1 Al at 1.87, 3 Al at 1.92", "Bader_charge": -1.83}, "S": {"neighbours_Å": "1 Al at 2.27, 3 Al at 2.28", "Bader_charge": -1.82}}}], "greatest_binding_energy_of_these_eV": {"r²SCAN": 0.013, "PBEsol": 0.082, "RPBE": 0.099}, "the_methods'_agreement": {"the_closest_form": "is within 0.02 eV of no binding in r²SCAN; attracts in PBEsol and RPBE", "each_method's_lowest_form": "is within 0.02 eV of no binding in r²SCAN; attracts in PBEsol and RPBE", "methods_that_prefer_another_form_than_r²SCAN's_by_over_0.02_eV": "none"}, "atoms_near_r²SCAN's_lowest_pair_Å": "O 0.00 0.00 0.00; S 0.00 0.00 -2.84; Al 1.13 -1.13 0.93; Al -1.13 1.13 0.93; Al 1.12 1.12 -1.18; Al -1.12 -1.12 -1.18; Al -1.37 1.37 -3.99; Al 1.37 -1.37 -3.99; Cu -3.06 0.00 -2.65; Cu 3.06 0.00 -2.65; Cu 0.00 -3.06 -2.65; Cu 0.00 3.06 -2.65; Cu 3.08 -0.01 -0.26; Cu 0.01 -3.08 -0.26; Cu -0.01 3.08 -0.26; Cu -3.08 0.01 -0.26; Al -2.13 -2.13 -3.91; Al 2.13 2.13 -3.91; Al 2.16 2.16 1.07; Al -2.16 -2.16 1.07; Al 2.18 -2.18 -1.42; Al -2.18 2.18 -1.42", "doubts": ["Some of these results are doubtful; see the notes after them."], "notes_on_the_results": {"doubts": ["For the lone S, a position off-centre in a vacancy of Al lies only 0.04 eV higher, so it may be the real one.", "Some of the density's maxima lie between the atoms, and their electrons count in no Bader charge.", "At 2.84 Å, the correction to the densest mesh is over half the size of r²SCAN's binding energy, and a denser one could change it again. The methods share that correction, so their agreement doesn't test it."]}, "run_times": ["a reference's energy against its size, by r²SCAN in VASP, 3 runs (4 to 6 atoms): 88 to 1,612 s each on 32 vCPUs (AMD EPYC).", "a reference's energy against its size, by PBEsol in VASP (6 atoms): 805 s on 32 vCPUs (AMD EPYC).", "a reference's energy against its size, by RPBE in VASP (6 atoms): 822 s on 32 vCPUs (AMD EPYC).", "a relaxation by r²SCAN at the quick settings, in VASP, 18 runs (96 to 98 atoms): 474 to 8,169 s each on 32 vCPUs (AMD EPYC, Intel Xeon).", "the strained host, for its stiffness, by r²SCAN in VASP, 6 runs (6 atoms): 891 to 1,284 s each on 32 vCPUs (AMD EPYC).", "tests of the perfect cell for a distortion and a moment, by r²SCAN in VASP (96 atoms): 3,405 s on 32 vCPUs (Intel Xeon).", "a single point by r²SCAN at the final settings, and on a denser mesh with its density held, in VASP, 12 runs (96 to 98 atoms): 1,790 to 12,758 s each on 32 vCPUs (AMD EPYC, Intel Xeon).", "a search with the learned potential PET-MAD, 13 runs: 31 to 167 s each on 8 vCPUs (AMD EPYC, Intel Xeon).", "a single point by PBEsol at the final settings, in VASP, 6 runs (96 to 98 atoms): 481 to 1,567 s each on 32 vCPUs (AMD EPYC, Intel Xeon).", "a single point by RPBE at the final settings, in VASP, 6 runs (96 to 98 atoms): 646 to 2,474 s each on 32 vCPUs (AMD EPYC, Intel Xeon)."]}